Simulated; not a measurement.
{"series": "Thermal ALD on RuAl(100) from Ru(C6H6)(chd)", "what_changes": "the co-reactant", "about": "These values are gathered from the members' own records, and the series may have further members that aren't given here. A pair of members is compared in the methods that have both. The methods disagree on it if two put it in opposite orders, each by more than any stated margin, and it's otherwise too close to tell if one is within that margin. Signs are counted likewise. A percentage is null where the mean size is within the margin. Agreement between methods doesn't show that they're right.", "quantities": [{"quantity": "the width of the film's window of self-limited growth up to 400 °C, in K (25 for each temperature in it)", "methods_and_checks": ["Our own mean-field simulations of thermal ALD on one face of the film, every 25 °C from 50 to 650 °C, with rate constants from plane-wave DFT: rev-vdW-DF2's structures and vibrations, and each functional's single points. Doses are 10 Pa of the precursor for 2 s and 100 Pa of each co-reactant for 10 s. optB88-vdW is close kin to rev-vdW-DF2, and RPBE has no dispersion, which can give a molecule a false barrier to landing. The model has only the film's own surface and buries free carbon only where a quantity says so, so it can miss the decomposition that ends a real window. It assumes that by-products never return, so that an uphill cycle can run, that a dose of Si or B limits itself, and that just one layer of a compound film can react in a cycle, and mixes freely. It also assumes that H and a co-reactant's own species don't crowd the precursor's, though in DFT's layers they do. Many windows rest on that, so a note gives rev-vdW-DF2's value with shared crowding where it differs. Each cycle has its own list of steps, whose choice can change a carbon-bearing precursor's growth hundreds of times, and decide whether there is any. A full layer can jam, since a step's products need their whole size in it, which can give a false lack of growth. Growth can be very sensitive to those sizes: making one residue 7% smaller cut one cycle's a hundredfold, and giving fragments that differ only in H their own sizes, in place of one, moved some onsets by over 200 K, in several functionals alike. Growth counts as the film's where it's near its composition, the precursor doesn't go on depositing with its residues, and no one foreign solid stays favoured, with over one atom a nm² of its foreign elements on the face, through all the doses (in unlimited growth, the precursor's) of the last cycle, or of most of the last ones where they swing. One usually is after some dose, so a real film may be impure. Growth doesn't count as self-limited where a longer dose of the precursor, or of a co-reactant with Al or Zn, was found to raise the deposit steeply, to several layers. All four functionals put every checked deposition from a halide, a carbonyl or RuO4 too far uphill, by about half of its enthalpy's mean size, so a lack of growth, or etching, may be false even where they agree. This model missed our pass mark against published processes (70% of each outcome right, and temperatures within 50 K, better than guessing their median and 75% in order). So did an earlier version, whose cases guided its changes. It ran at its own doses, on flat faces, and is fitted to no case, but wasn't built blind to any. Growth counted, self-limited or not, at any temperature that the paper tried, unless one foreign solid stayed favoured. The figures are rev-vdW-DF2's. Its new cases are too few for a pass. Of 6 processes that grew the metal, it grew it in 3, but all of those are just old cases with one more dose. In 6 that grew an oxide or a nitride, it grew no metal, but nothing else either. For 7 precursors, its temperatures of decomposition were a mean 219 K from the published ones (42% of the absolute temperature; +162 K with its sign), or 120 K (23%; +40 K) if their carbon can become graphite, against 85 K for guessing their median. Many of the published ones are only upper bounds, and one is disputed. On the old cases, which are no test of the changes, it grew the metal in 19 of the 24 that did (RPBE in 4, and rev-vdW-DF2 in 2 if every adsorbate crowds every other), and wrongly in 3 of the 11 that didn't. It was off by 78 K (16%; +58 K) in 18 lowest reported temperatures of growth, against 47 K for guessing, and by 267 K (50%; +255 K) in 8 of decomposition, or 126 K (24%; +37 K) with graphite, against 86 K. Temperatures outside 50 to 650 °C count as those ends, and without graphite 9 of the 15 precursors didn't decompose below 650 °C. Most of the processes that grew the metal burn the ligands of Ru, Rh or Ir, and none confirms the model's growth from a chloride, or of a silicide or an aluminide. The model also missed our pass mark on published processes for Co, Cu, Ni, Pt, W and four nitrides, with no silicide or aluminide among them. They were listed beforehand, but the model was then changed after runs on closely related cycles, and a few weren't calculated. In rev-vdW-DF2 it grew the metal in 13 of 15 that did (7 if every adsorbate crowds every other, and 4 in RPBE), though two of those were only a Cu precursor's own decomposition. The count stayed at 13 until more of nitrogen's steps were added, which made it 14, but that came after these results had been seen, so the gain is no test. It grew the metal in just 2 of 12 more that had been set aside as poorer tests. It grew a conducting nitride in 2 of 10 that did, and only from 450 °C. Of 28 that gave an oxide, another nitride or nothing, it wrongly grew the conductor in 11 (4 with that crowding), and nothing in 14. With O₂ or O₃ as the only co-reactant, all 12 processes of Co, Cu, Ni and W really gave oxides, but it gave the metal in 7. It was off by a mean 122 K (23% of the absolute temperature; +89 K with its sign) in 11 lowest reported temperatures of growth, most of all on the nitrides, against 79 K for guessing their median. In 11 temperatures of decomposition, many only bounds and none on Cu or Ni, it was off by 264 K (51%; +264 K), or 135 K (26%; +84 K) with graphite, against 66 K. Those figures count as 650 °C the 2 that didn't grow below that, and the 7 that didn't decompose (1 with graphite)."], "members": [{"member": "Al(C2H5)3", "note": "Any metal from the precursor by itself grows at this compound face's rates, though it would soon cover the face, so such growth may be false. The precursor's carbon has no sink in the model's main runs, so any that stays shuts the face, and limits the growth by assumption. A lack of deposition by the precursor alone, or a window's upper end, is therefore no sign that it's stable. In the other limit, if its carbon can also become graphite with no barrier, which may be too easy, the precursor alone first goes on depositing at 475 °C in rev-vdW-DF2. Only bare C atoms and chains become graphite, so any other fragments can jam the face, and delay that by over 100 K.", "rev-vdW-DF2": 0.0, "r²SCAN+rVV10": 0.0, "optB88-vdW": 0.0, "RPBE": 0.0}, {"member": "Al(CH3)2Cl and then H2", "note": "Any metal from the precursor by itself grows at this compound face's rates, though it would soon cover the face, so such growth may be false. The precursor's carbon has no sink in the model's main runs, so any that stays shuts the face, and limits the growth by assumption. A lack of deposition by the precursor alone, or a window's upper end, is therefore no sign that it's stable. In the other limit, if its carbon can also become graphite with no barrier, which may be too easy, the precursor alone first goes on depositing at 475 °C in rev-vdW-DF2. Only bare C atoms and chains become graphite, so any other fragments can jam the face, and delay that by over 100 K.", "rev-vdW-DF2": 0.0, "r²SCAN+rVV10": 0.0, "optB88-vdW": 0.0, "RPBE": 0.0}, {"member": "Al(CH3)3", "note": "Any metal from the precursor by itself grows at this compound face's rates, though it would soon cover the face, so such growth may be false. The precursor's carbon has no sink in the model's main runs, so any that stays shuts the face, and limits the growth by assumption. A lack of deposition by the precursor alone, or a window's upper end, is therefore no sign that it's stable. In the other limit, if its carbon can also become graphite with no barrier, which may be too easy, the precursor alone first goes on depositing at 475 °C in rev-vdW-DF2. Only bare C atoms and chains become graphite, so any other fragments can jam the face, and delay that by over 100 K.", "rev-vdW-DF2": 0.0, "r²SCAN+rVV10": 0.0, "optB88-vdW": 0.0, "RPBE": 0.0}, {"member": "Al(CH3)3 and then H2", "note": "Any metal from the precursor by itself grows at this compound face's rates, though it would soon cover the face, so such growth may be false. The precursor's carbon has no sink in the model's main runs, so any that stays shuts the face, and limits the growth by assumption. A lack of deposition by the precursor alone, or a window's upper end, is therefore no sign that it's stable. In the other limit, if its carbon can also become graphite with no barrier, which may be too easy, the precursor alone first goes on depositing at 475 °C in rev-vdW-DF2. Only bare C atoms and chains become graphite, so any other fragments can jam the face, and delay that by over 100 K.", "rev-vdW-DF2": 0.0, "r²SCAN+rVV10": 0.0, "optB88-vdW": 0.0, "RPBE": 0.0}, {"member": "Al(CH3CH(CH2)CH3)3", "note": "Any metal from the precursor by itself grows at this compound face's rates, though it would soon cover the face, so such growth may be false. The precursor's carbon has no sink in the model's main runs, so any that stays shuts the face, and limits the growth by assumption. A lack of deposition by the precursor alone, or a window's upper end, is therefore no sign that it's stable. In the other limit, if its carbon can also become graphite with no barrier, which may be too easy, the precursor alone first goes on depositing at 475 °C in rev-vdW-DF2. Only bare C atoms and chains become graphite, so any other fragments can jam the face, and delay that by over 100 K.", "rev-vdW-DF2": 0.0, "r²SCAN+rVV10": 0.0, "optB88-vdW": 0.0, "RPBE": 0.0}, {"member": "Al(N(CH3)2)3 and then H2", "note": "Any metal from the precursor by itself grows at this compound face's rates, though it would soon cover the face, so such growth may be false. The precursor's carbon has no sink in the model's main runs, so any that stays shuts the face, and limits the growth by assumption. A lack of deposition by the precursor alone, or a window's upper end, is therefore no sign that it's stable. In the other limit, if its carbon can also become graphite with no barrier, which may be too easy, the precursor alone first goes on depositing at 475 °C in rev-vdW-DF2. Only bare C atoms and chains become graphite, so any other fragments can jam the face, and delay that by over 100 K. No calculated solid limits how fast AlH3 can leave, so that volatility is assumed.", "rev-vdW-DF2": 0.0, "r²SCAN+rVV10": 0.0, "optB88-vdW": 0.0, "RPBE": 0.0}, {"member": "AlCl3 and then H2", "note": "Any metal from the precursor by itself grows at this compound face's rates, though it would soon cover the face, so such growth may be false. The precursor's carbon has no sink in the model's main runs, so any that stays shuts the face, and limits the growth by assumption. A lack of deposition by the precursor alone, or a window's upper end, is therefore no sign that it's stable. In the other limit, if its carbon can also become graphite with no barrier, which may be too easy, the precursor alone first goes on depositing at 475 °C in rev-vdW-DF2. Only bare C atoms and chains become graphite, so any other fragments can jam the face, and delay that by over 100 K.", "rev-vdW-DF2": 0.0, "r²SCAN+rVV10": 0.0, "optB88-vdW": 0.0, "RPBE": 0.0}, {"member": "AlH(CH3)2", "note": "Any metal from the precursor by itself grows at this compound face's rates, though it would soon cover the face, so such growth may be false. The precursor's carbon has no sink in the model's main runs, so any that stays shuts the face, and limits the growth by assumption. A lack of deposition by the precursor alone, or a window's upper end, is therefore no sign that it's stable. In the other limit, if its carbon can also become graphite with no barrier, which may be too easy, the precursor alone first goes on depositing at 475 °C in rev-vdW-DF2. Only bare C atoms and chains become graphite, so any other fragments can jam the face, and delay that by over 100 K. No calculated solid limits how fast AlH3 can leave, so that volatility is assumed.", "rev-vdW-DF2": 0.0, "r²SCAN+rVV10": 0.0, "optB88-vdW": 0.0, "RPBE": 0.0}, {"member": "AlH3(N(CH3)3)", "note": "Any metal from the precursor by itself grows at this compound face's rates, though it would soon cover the face, so such growth may be false. The precursor's carbon has no sink in the model's main runs, so any that stays shuts the face, and limits the growth by assumption. A lack of deposition by the precursor alone, or a window's upper end, is therefore no sign that it's stable. In the other limit, if its carbon can also become graphite with no barrier, which may be too easy, the precursor alone first goes on depositing at 475 °C in rev-vdW-DF2. Only bare C atoms and chains become graphite, so any other fragments can jam the face, and delay that by over 100 K. No calculated solid limits how fast AlH3 can leave, so that volatility is assumed.", "rev-vdW-DF2": 0.0, "r²SCAN+rVV10": 0.0, "optB88-vdW": 0.0, "RPBE": 0.0}], "agreement": {"margin": 25.0, "all methods but RPBE": {"on_each_member's_sign": {"agree": 0, "disagree": 0, "too_close_to_tell": 9}, "on_each_pair's_order": {"agree": 0, "disagree": 0, "too_close_to_tell": 36}}, "all methods": {"on_each_member's_sign": {"agree": 0, "disagree": 0, "too_close_to_tell": 9}, "on_each_pair's_order": {"agree": 0, "disagree": 0, "too_close_to_tell": 36}}, "r²SCAN+rVV10 against rev-vdW-DF2": {"on_each_member's_sign": {"agree": 0, "disagree": 0, "too_close_to_tell": 9}, "on_each_pair's_order": {"agree": 0, "disagree": 0, "too_close_to_tell": 36}, "mean_difference": 0.0, "mean_absolute_difference_as_percent_of_the_mean_size": null, "mean_absolute_difference_in_changes_between_members_as_percent_of_their_mean_size": null}, "optB88-vdW against rev-vdW-DF2": {"on_each_member's_sign": {"agree": 0, "disagree": 0, "too_close_to_tell": 9}, "on_each_pair's_order": {"agree": 0, "disagree": 0, "too_close_to_tell": 36}, "mean_difference": 0.0, "mean_absolute_difference_as_percent_of_the_mean_size": null, "mean_absolute_difference_in_changes_between_members_as_percent_of_their_mean_size": null}, "RPBE against rev-vdW-DF2": {"on_each_member's_sign": {"agree": 0, "disagree": 0, "too_close_to_tell": 9}, "on_each_pair's_order": {"agree": 0, "disagree": 0, "too_close_to_tell": 36}, "mean_difference": 0.0, "mean_absolute_difference_as_percent_of_the_mean_size": null, "mean_absolute_difference_in_changes_between_members_as_percent_of_their_mean_size": null}}}]}